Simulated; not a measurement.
{"formula": "SBr4", "space_group": "Ama2", "property": "orbital make-up of the electronic states", "method": {"name": "r²SCAN+rVV10, with Löwdin's projections of the states", "program": "our DFT code", "known_error": "In our tests on 61 crystals, our DFT code and VASP agreed within 0.05 eV on a centre and 1 point on a share nine times in ten, but another choice of orbitals often changes a share by 10 to 60% of itself, and typically moves a centre by 0.1 eV, or by 0.3 for an early metal's d and 0.7 for a metal's p."}, "notes": ["Our DFT code projects the states on free atoms' orbitals, made orthogonal by Löwdin's method, and our own script averages over energy, so counts and shares are approximate.", "A shell's centre is the mean energy of the middle 80% of its filled states, over all its element's atoms, and its marks are the means around their 10% and 90% points. Its count includes its share of the bonds, so a formally empty shell has one too.", "Energies are from the valence-band top, and states are counted down to −17 eV. A shell may have gaps between its marks, so its centre is a mean and needn't be a level. Weight in a distant band can pull a mark far out, and the centre too.", "The shares of the highest filled and the lowest empty state are means over any states that are degenerate with them. Those within 0.3 eV can differ, since a flatter band nearby can outweigh that state.", "The rest of the states lies in shells that aren't named, such as most elements' outer s, or in no orbital, as between the atoms.", "These states are calculated without spin–orbit coupling, which would split Br 4p.", "The remaining notes are on the crystal's structure and ground state.", "The gap of a halide in r²SCAN+rVV10 is typically 25 to 35% too narrow, by our tests."], "caution": "The crystal's structure or ground state is in some doubt; see the notes after the results.", "structure": {"cell": {"a": 8.487, "b": 16.45, "c": 4.405}, "sites": [["S", "4b", 0.25, 0.1362, 0], ["Br", "4b", 0.25, 0.0051, 0.141], ["Br", "4b", 0.25, 0.3396, 0.867], ["Br", "8c", 0.0317, 0.1447, 0.703]], "relaxed_in": "r²SCAN+rVV10", "starting_structure": "a guess, made by putting other elements into another crystal's structure, and relaxing or resizing it with learned potentials"}, "values": {"filled_shells": {"S 3p": {"electrons_per_atom": 3.8, "centre_eV": null, "lower_mark_eV": null, "upper_mark_eV": -0.5}, "Br 4p": {"electrons_per_atom": 5.1, "centre_eV": -1.97, "lower_mark_eV": -5.3, "upper_mark_eV": -0.4}}, "shares_within_0.3_eV_of_the_valence_band_top_percent": {"Br 4p": 85, "S 3p": 12, "the rest": 3}, "shares_within_0.3_eV_of_the_conduction_band_bottom_percent": {"Br 4p": 64, "S 3p": 26, "the rest": 11}, "shares_of_the_highest_filled_state_percent": {"Br 4p": 77, "S 3p": 19, "the rest": 4}, "shares_of_the_lowest_empty_state_percent": {"Br 4p": 63, "S 3p": 25, "the rest": 12}}, "ground_state": {"method": "r²SCAN+rVV10", "program": "our DFT code", "energy_above_hull_meV_per_atom": 0, "magnetic_order": "none"}, "notes_on_the_results": {"notes": ["Part of S 3p lies far down, among the s bands, which pull its lower mark down to −10.1 eV, and can pull its centre too, which comes out at −4.31 eV, so neither is given as a value.", "The remaining notes are on the crystal's structure and ground state.", "The crystal's relaxation began in space group Pm with 10 atoms in the primitive cell, and ended within 0.03 Å of the higher symmetry of space group Ama2.", "Learned potentials relaxed some other structures of this formula and put them higher, and DFT didn't calculate them, so one may still be lower."]}, "run_times": {"this_property": ["Our DFT code, r²SCAN+rVV10 single point with density of states (10 atoms, 54 k-points, 637-point k-mesh for the density of states): 50 s on 16 vCPUs (Intel Xeon)."]}}